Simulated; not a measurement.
{"series": "Wet etching by water, helped by H₃PO₄, with 3 further water molecules: Si–OSi(OH)₃, with OH or CH₃ on the centre", "what_changes": "the number of CH₃ groups on the centre", "about": "These values are gathered from the members' own records, and the series may have further members that aren't given here. A pair of members is compared in the methods that have both. The methods disagree on it if two put it in opposite orders, each by more than any stated margin, and it's otherwise too close to tell if one is within that margin. Signs are counted likewise. A percentage is null where the mean size is within the margin. Agreement between methods doesn't show that they're right.", "quantities": [{"quantity": "the free-energy barrier at 25 °C, in kJ/mol, as the largest rise from the separate reactants, their complex or an intermediate", "methods_and_checks": ["Each cluster is a free molecule, whose name gives the bond that breaks after a dash, or as atoms 1 and 2 of its SMILES, and one step's rate isn't a film's etch rate. The functionals' values are def2-TZVPD single points by PySCF 2.15.1, in SMD water unless another continuum is named, on B3LYP-D4's structures, which a learned potential proposed, and with B3LYP-D4's vibrations. Any CCSD(T) is Psi4 1.11's DLPNO, with MP2's correction to the basis limit and ωB97M-V's solvation. The separate reactants are the cluster alone, and the etchant with its waters, each at 1 mol/L but for water, which is pure. Every method's barrier is along the path whose top is the lowest found by ωB97M-V, though it may start from a minimum beside that path, and every method's highest free energy is on that same path, which needn't be the lowest by the other methods. These calculations missed their check against measurements. ωB97M-V's barriers are 13 kJ/mol (17%) off on average for molecules in water, and order 49 of 53 clearly different pairs rightly, but its differences are about as far off as the measured ones are large. Against films' etch rates it's 27 kJ/mol (30%) off for Si, Ge and their compounds, and 44 (54%) too low for metals' oxides. It orders only 24 of 35 clear pairs of films rightly, and wrongly makes nitride faster than silica in dilute HF, and Ge slower than Si in H₂O₂.", "Water's own path also runs in such a bath, so a barrier above water's doesn't mean that this etchant slows the step."], "members": [{"member": "Si(OH)₃–OSi(OH)₃", "note": "Associative. Its record lists a doubt.", "ωB97M-V": 90.8, "PBE0-D3(BJ)": 99.6, "r²SCAN-D4": 90.3, "LC-ωPBE-D3(BJ)": 90.0, "ωB97M-V in C-PCM": 92.7}, {"member": "Si(CH₃)(OH)₂–OSi(OH)₃", "note": "Direct.", "ωB97M-V": 85.7, "PBE0-D3(BJ)": 80.5, "r²SCAN-D4": 73.4, "LC-ωPBE-D3(BJ)": 84.2, "ωB97M-V in C-PCM": 89.5}, {"member": "Si(CH₃)₂(OH)–OSi(OH)₃", "note": "Associative.", "ωB97M-V": 100.3, "PBE0-D3(BJ)": 103.4, "r²SCAN-D4": 98.9, "LC-ωPBE-D3(BJ)": 104.6, "ωB97M-V in C-PCM": 103.1}, {"member": "Si(CH₃)₃–OSi(OH)₃", "note": "Direct.", "ωB97M-V": 94.2, "PBE0-D3(BJ)": 99.3, "r²SCAN-D4": 95.8, "LC-ωPBE-D3(BJ)": 97.5, "ωB97M-V in C-PCM": 110.0}], "agreement": {"margin": 4.0, "all methods": {"on_each_member's_sign": {"agree": 4, "disagree": 0}, "on_each_pair's_order": {"agree": 2, "disagree": 1, "too_close_to_tell": 3}}, "PBE0-D3(BJ) against ωB97M-V": {"on_each_member's_sign": {"agree": 4, "disagree": 0}, "on_each_pair's_order": {"agree": 4, "disagree": 0, "too_close_to_tell": 2}, "mean_difference": 2.95, "mean_absolute_difference_as_percent_of_the_mean_size": 6.0, "mean_absolute_difference_in_changes_between_members_as_percent_of_their_mean_size": 93.2}, "r²SCAN-D4 against ωB97M-V": {"on_each_member's_sign": {"agree": 4, "disagree": 0}, "on_each_pair's_order": {"agree": 4, "disagree": 0, "too_close_to_tell": 2}, "mean_difference": -3.15, "mean_absolute_difference_as_percent_of_the_mean_size": 4.3, "mean_absolute_difference_in_changes_between_members_as_percent_of_their_mean_size": 90.3}, "LC-ωPBE-D3(BJ) against ωB97M-V": {"on_each_member's_sign": {"agree": 4, "disagree": 0}, "on_each_pair's_order": {"agree": 5, "disagree": 0, "too_close_to_tell": 1}, "mean_difference": 1.32, "mean_absolute_difference_as_percent_of_the_mean_size": 2.7, "mean_absolute_difference_in_changes_between_members_as_percent_of_their_mean_size": 45.6}, "ωB97M-V in C-PCM against ωB97M-V": {"on_each_member's_sign": {"agree": 4, "disagree": 0}, "on_each_pair's_order": {"agree": 3, "disagree": 1, "too_close_to_tell": 2}, "mean_difference": 6.07, "mean_absolute_difference_as_percent_of_the_mean_size": 6.5, "mean_absolute_difference_in_changes_between_members_as_percent_of_their_mean_size": 90.5}}}, {"quantity": "the path's highest free energy above the separate reactants at 25 °C, in kJ/mol", "methods_and_checks": ["Each cluster is a free molecule, whose name gives the bond that breaks after a dash, or as atoms 1 and 2 of its SMILES, and one step's rate isn't a film's etch rate. The functionals' values are def2-TZVPD single points by PySCF 2.15.1, in SMD water unless another continuum is named, on B3LYP-D4's structures, which a learned potential proposed, and with B3LYP-D4's vibrations. Any CCSD(T) is Psi4 1.11's DLPNO, with MP2's correction to the basis limit and ωB97M-V's solvation. The separate reactants are the cluster alone, and the etchant with its waters, each at 1 mol/L but for water, which is pure. Every method's barrier is along the path whose top is the lowest found by ωB97M-V, though it may start from a minimum beside that path, and every method's highest free energy is on that same path, which needn't be the lowest by the other methods. These calculations missed their check against measurements. ωB97M-V's barriers are 13 kJ/mol (17%) off on average for molecules in water, and order 49 of 53 clearly different pairs rightly, but its differences are about as far off as the measured ones are large. Against films' etch rates it's 27 kJ/mol (30%) off for Si, Ge and their compounds, and 44 (54%) too low for metals' oxides. It orders only 24 of 35 clear pairs of films rightly, and wrongly makes nitride faster than silica in dilute HF, and Ge slower than Si in H₂O₂.", "Water's own path also runs in such a bath, so a barrier above water's doesn't mean that this etchant slows the step."], "members": [{"member": "Si(OH)₃–OSi(OH)₃", "ωB97M-V": 90.8, "PBE0-D3(BJ)": 88.7, "r²SCAN-D4": 77.5, "LC-ωPBE-D3(BJ)": 89.9, "ωB97M-V in C-PCM": 92.1}, {"member": "Si(CH₃)(OH)₂–OSi(OH)₃", "ωB97M-V": 85.7, "PBE0-D3(BJ)": 80.5, "r²SCAN-D4": 73.4, "LC-ωPBE-D3(BJ)": 84.2, "ωB97M-V in C-PCM": 89.5}, {"member": "Si(CH₃)₂(OH)–OSi(OH)₃", "ωB97M-V": 100.3, "PBE0-D3(BJ)": 103.4, "r²SCAN-D4": 98.9, "LC-ωPBE-D3(BJ)": 104.6, "ωB97M-V in C-PCM": 103.1}, {"member": "Si(CH₃)₃–OSi(OH)₃", "ωB97M-V": 94.2, "PBE0-D3(BJ)": 99.3, "r²SCAN-D4": 95.8, "LC-ωPBE-D3(BJ)": 97.5, "ωB97M-V in C-PCM": 110.0}], "agreement": {"margin": 4.0, "all methods": {"on_each_member's_sign": {"agree": 4, "disagree": 0}, "on_each_pair's_order": {"agree": 3, "disagree": 1, "too_close_to_tell": 2}}, "PBE0-D3(BJ) against ωB97M-V": {"on_each_member's_sign": {"agree": 4, "disagree": 0}, "on_each_pair's_order": {"agree": 5, "disagree": 0, "too_close_to_tell": 1}, "mean_difference": 0.225, "mean_absolute_difference_as_percent_of_the_mean_size": 4.2, "mean_absolute_difference_in_changes_between_members_as_percent_of_their_mean_size": 76.5}, "r²SCAN-D4 against ωB97M-V": {"on_each_member's_sign": {"agree": 4, "disagree": 0}, "on_each_pair's_order": {"agree": 4, "disagree": 0, "too_close_to_tell": 2}, "mean_difference": -6.35, "mean_absolute_difference_as_percent_of_the_mean_size": 7.7, "mean_absolute_difference_in_changes_between_members_as_percent_of_their_mean_size": 117.8}, "LC-ωPBE-D3(BJ) against ωB97M-V": {"on_each_member's_sign": {"agree": 4, "disagree": 0}, "on_each_pair's_order": {"agree": 5, "disagree": 0, "too_close_to_tell": 1}, "mean_difference": 1.3, "mean_absolute_difference_as_percent_of_the_mean_size": 2.7, "mean_absolute_difference_in_changes_between_members_as_percent_of_their_mean_size": 45.8}, "ωB97M-V in C-PCM against ωB97M-V": {"on_each_member's_sign": {"agree": 4, "disagree": 0}, "on_each_pair's_order": {"agree": 3, "disagree": 1, "too_close_to_tell": 2}, "mean_difference": 5.92, "mean_absolute_difference_as_percent_of_the_mean_size": 6.4, "mean_absolute_difference_in_changes_between_members_as_percent_of_their_mean_size": 94.3}}}]}